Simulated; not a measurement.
{"formula": "Zr4MnGa3", "space_group": "Pmm2", "property": "Bader charges", "method": {"name": "r²SCAN, with Bader's analysis of the density", "program": "our DFT code", "known_error": "In our tests on over 100 crystals, our DFT code's and VASP's mean charges of an element differed by 0.01 e in the median, and by about 0.3 e at most, in perchlorates, where our DFT code's match a calculation with all the electrons."}, "notes": ["Sites are numbered by element in the order of the structure's list, and are given only where an element's atoms differ by 0.05 e or more.", "A Bader charge is not an oxidation state: in a salt it's usually smaller, and in an alloy it also counts how the atoms share the space.", "Our own script averages the atoms' charges, and gives any maximum of the density on a bond between two like atoms of a non-metal or metalloid to those atoms.", "Electrons between the atoms, as in an electride, count as an atom's unless the density has a maximum there.", "The remaining notes are on the crystal's structure and ground state.", "r²SCAN can give a metal moments that are too large, or that the real one lacks, and can choose the wrong order."], "values": {"mean_charges_e": {"Zr": 1.28, "Mn": -0.98, "Ga": -1.38}, "charges_of_unlike_sites_e": {"Zr1": 1.33, "Zr2": 1.32, "Zr3": 1.31, "Zr4": 1.18, "Ga1": -1.54, "Ga2": -1.3, "Ga3": -1.31}, "mean_basin_volumes_Å3": {"Zr": 16.8, "Mn": 20.6, "Ga": 22.0}}, "structure": {"cell": {"a": 3.804, "b": 3.905, "c": 10.34}, "sites": [["Zr", "1a", 0, 0, 0], ["Zr", "1b", 0, 0.5, 0.2933], ["Zr", "1c", 0.5, 0, 0.4988], ["Zr", "1d", 0.5, 0.5, 0.7924], ["Mn", "1a", 0, 0, 0.7246], ["Ga", "1b", 0, 0.5, 0.5666], ["Ga", "1c", 0.5, 0, 0.2255], ["Ga", "1d", 0.5, 0.5, 0.0707]], "relaxed_in": "r²SCAN", "starting_structure": "a guess, made by putting other elements into a known structure and scaling its cell"}, "ground_state": {"method": "r²SCAN", "program": "our DFT code", "energy_above_hull_meV_per_atom": 57, "magnetic_order": "antiferromagnetic"}, "run_times": {"this_property": ["Our DFT code, r²SCAN single point with Bader charges (16 atoms, 308 k-points, spin-polarised): 1.9 min on 16 vCPUs (AMD EPYC)."]}}